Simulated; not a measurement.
{"material": "amorphous Ge₃₁Sb₂₁Se₂₆.₄Te₂₁.₆", "family": "chalcogenide glasses", "design": {"Ge": 31, "As": 0, "Sb": 21, "Si": 0, "Ga": 0, "chalcogens": {"Se": 55, "Te": 45}}, "nominal_atomic_percent": {"Ge": 31, "Sb": 21, "Se": 26.4, "Te": 21.6}, "method": "One small cell of this glass, which a learned potential quenched from the melt. r²SCAN-D3 in the DFT code relaxed the atoms without spin, in a cell whose volume the potential had set, and HSE06 was run on the result. A gap lies between a cell's highest filled and lowest empty levels at Γ. The gap without tail states leaves about four orbitals per hundred atoms out of each band. The formation energy is from the elements' crystals, with no correction. The quench is many orders of magnitude faster than any real melt's, and the glass has no hydrogen or pores, so a deposited film may be denser or lighter. This composition may crystallise or unmix when it is really melted. In tests r²SCAN-D3 lowered the potential's resting cells by 20 to 75 meV/atom, so the potential's structures are approximate.", "check_against_measurements": "None of these values has been checked against measurements.", "atoms_in_the_cell": {"Ge": 25, "Sb": 16, "Se": 21, "Te": 17}, "shows_crystalline_order": false, "formation_energy_ev_per_atom": -0.037, "r2scan_gap_ev": 0.644, "r2scan_gap_without_tail_states_ev": 1.077, "hse06_gap_ev": 0.881, "hse06_gap_without_tail_states_ev": 1.374, "relaxation": {"converged": true, "steps": 20, "energy_change_ev": -2.552, "largest_force_left_ev_per_angstrom": 0.034}, "structure_from_the_learned_potential": {"cubic_cell_side_angstrom": 13.403, "positions_angstrom": {"Ge": [[5.441, 2.307, 4.198], [4.268, 10.489, 13.019], [5.085, 6.053, 6.998], [1.8, 9.471, 12.945], [9.361, 8.365, 11.959], [3.108, 9.236, 9.66], [2.526, 13.206, 5.073], [6.418, 0.558, 0.407], [7.407, 0.482, 10.08], [5.377, 12.511, 10.306], [5.301, 12.77, 2.571], [12.495, 9.701, 12.894], [9.489, 11.266, 5.79], [11.511, 11.75, 9.638], [13.031, 3.634, 9.165], [3.964, 6.116, 13.389], [4.473, 2.129, 8.194], [12.342, 0.884, 7.174], [0.037, 12.729, 5.574], [12.021, 6.224, 11.207], [9.341, 12.845, 8.893], [5.739, 2.656, 1.676], [12.92, 1.249, 1.932], [12.786, 2.657, 12.426], [7.662, 11.729, 0.491]], "Sb": [[7.251, 6.793, 2.066], [4.833, 5.927, 3.472], [9.583, 6.724, 5.214], [5.055, 8.161, 5.3], [12.024, 9.502, 3.7], [8.74, 5.174, 8.615], [2.156, 8.244, 5.603], [4.254, 11.684, 6.508], [9.676, 4.954, 11.348], [11.312, 12.135, 12.413], [5.584, 9.886, 10.696], [3.636, 4.23, 9.814], [9.291, 3.412, 4.133], [0.177, 5.235, 13.174], [9.334, 0.115, 4.131], [11.866, 4.714, 2.107]], "Se": [[11.02, 2.348, 0.868], [9.562, 12.145, 1.811], [2.839, 5.496, 7.662], [1.704, 10.791, 10.888], [9.943, 1.073, 7.162], [3.064, 7.125, 1.93], [1.533, 2.681, 10.219], [6.417, 0.08, 4.654], [6.864, 2.068, 8.331], [7.869, 1.653, 12.1], [13.154, 0.054, 9.248], [3.688, 13.213, 8.679], [8.64, 10.893, 11.79], [13.111, 5.955, 9.106], [2.209, 10.225, 7.368], [11.731, 8.645, 10.786], [2.953, 13.28, 2.705], [12.127, 12.989, 3.543], [8.01, 11.274, 7.664], [12.966, 3.14, 6.864], [11.137, 2.786, 10.513]], "Te": [[5.839, 10.153, 1.818], [2.371, 7.126, 11.516], [6.412, 6.842, 12.803], [0.654, 3.271, 3.111], [11.955, 10.589, 6.613], [8.041, 4.037, 1.598], [1.46, 9.989, 3.504], [8.677, 9.253, 4.268], [3.803, 3.502, 0.086], [3.223, 2.347, 5.713], [10.784, 8.269, 0.92], [4.153, 13.211, 12.572], [12.354, 6.832, 4.568], [0.455, 0.131, 13.094], [6.284, 6.402, 9.3], [9.901, 7.605, 7.861], [6.818, 4.146, 5.546]]}}, "structure_relaxed_by_dft": {"cubic_cell_side_angstrom": 13.403, "positions_angstrom": {"Ge": [[5.058, 2.568, 4.395], [4.221, 10.309, 12.909], [5.219, 5.934, 6.821], [1.668, 9.361, 13.034], [8.952, 8.616, 12.014], [3.005, 8.892, 9.655], [2.463, 13.325, 5.419], [6.561, 0.67, 13.381], [7.452, 0.371, 9.788], [5.602, 12.128, 10.195], [5.049, 13.138, 2.526], [12.204, 9.664, 12.87], [9.515, 11.233, 5.843], [11.843, 11.835, 9.728], [13.106, 4.029, 9.203], [3.904, 5.862, 0.15], [4.363, 1.859, 8.775], [12.376, 1.13, 7.343], [13.312, 13.014, 5.646], [11.794, 6.514, 11.2], [9.596, 12.842, 8.997], [5.867, 2.451, 1.66], [12.887, 1.222, 1.74], [0.152, 3.19, 12.487], [7.638, 11.893, 0.581]], "Sb": [[7.267, 6.783, 2.07], [4.927, 5.912, 3.534], [9.67, 6.345, 4.699], [5.268, 8.201, 5.252], [11.963, 9.559, 3.584], [8.707, 4.68, 8.527], [2.348, 8.149, 5.388], [4.222, 11.519, 6.437], [9.692, 4.897, 11.288], [11.417, 12.272, 12.467], [5.588, 9.527, 10.662], [4.009, 4.791, 9.994], [9.46, 3.338, 4.024], [13.33, 5.849, 13.273], [9.083, 0.142, 4.261], [11.542, 4.545, 1.761]], "Se": [[10.932, 2.102, 0.746], [9.489, 12.176, 2.012], [2.971, 5.836, 7.9], [1.456, 10.375, 10.818], [9.994, 1.146, 7.267], [3.096, 7.032, 2.016], [1.599, 3.183, 10.325], [6.121, 0.096, 4.723], [6.68, 1.715, 7.999], [7.787, 1.774, 11.674], [13.314, 0.374, 9.359], [3.737, 12.759, 8.726], [8.506, 11.109, 11.906], [13.039, 6.356, 9.157], [2.226, 9.999, 7.278], [11.167, 8.814, 10.708], [2.722, 0.226, 3.068], [12.029, 13.189, 3.624], [8.387, 11.01, 7.912], [12.8, 3.444, 6.938], [11.503, 3.04, 10.768]], "Te": [[5.904, 10.222, 1.641], [2.462, 6.85, 11.614], [6.314, 6.595, 12.832], [0.544, 3.351, 2.779], [12.147, 10.702, 6.4], [8.156, 4.075, 1.533], [1.615, 9.942, 3.429], [8.962, 9.221, 4.359], [3.895, 3.253, 0.028], [3.02, 2.323, 6.437], [10.297, 8.362, 0.943], [4.3, 13.067, 12.347], [12.445, 6.858, 4.27], [0.606, 12.93, 0.1], [6.488, 6.343, 9.2], [9.705, 7.037, 7.404], [7.086, 4.081, 5.507]]}}, "run_times": ["a learned potential's quench at 0.5 K/ps in LAMMPS, 4 melts to a run, 4 runs (400 to 401 atoms): 6,470 to 7,180 s each on 4 vCPUs (AMD EPYC).", "a learned potential's quench of 6 small cells in LAMMPS (78 atoms): 269 s on 4 vCPUs (AMD EPYC).", "r²SCAN-D3 relaxation, 6 runs (77 to 84 atoms): 132 to 286 s each on 16 vCPUs (AMD EPYC, Intel Xeon).", "r²SCAN-D3 single point, 6 runs (77 to 84 atoms): 11 to 26 s each on 16 vCPUs (AMD EPYC, Intel Xeon).", "HSE06 single point, 6 runs (77 to 84 atoms): 30 to 105 s each on 16 vCPUs (AMD EPYC, Intel Xeon)."]}